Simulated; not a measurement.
{"property": "segregation of a dopant, solute or vacancy to a planar fault", "host": "Ag", "host_structure": "fcc", "fault": "top of the slip by 1/6[1 1 -2] on (1 1 1)", "guest": "Cr on a site of Ag", "series": ["Guests on sites of Ag at the top of the slip by 1/6[1 1 -2] on (1 1 1) in fcc Ag"], "definition": "A segregation energy is that of the cell with the guest at a site, less that with it at the reference, 10.7 Å from the fault's middle. A negative one means that the fault binds the guest. The crystal has slipped by 0.52 of the vector, where its energy is highest, so a negative one lowers the barrier to slip.", "method": "r²SCAN, with plane waves and PAW, in a fixed periodic cell of 108 sites, in which the faults lie 21 Å apart and the guest 10.1 Å from its images. The learned potential PET-MAD, which knows no charge, relaxed 15 starts, with the guest or its neighbours pushed off each site. r²SCAN relaxed every atom, from each ideal site, keeping each start's symmetry, with each atomic plane's centre held sideways. The plane waves faded out smoothly about a cutoff of 480 eV, with Gaussian smearing of 0.2 eV, and energies are taken to zero width. It was relaxed on 4×4×1 k-points, and its energy is on 6×6×2. The DFT code's search for lower electronic states ran on each final structure, on the coarser mesh, and included magnetic ones. PBEsol and RPBE repeated the main sites as single points on r²SCAN's structures, at 390 and 390 eV. The structures were scaled by 0.988 for PBEsol and 1.026 for RPBE, which brings the pure host to that functional's own volume. There is no spin–orbit coupling, and no vibration or temperature. Neighbours are listed out to 3.54 Å, or to 1.22 times the nearest one's distance if that is more.", "known_errors": "These segregation energies haven't been checked against measurements. Wider or longer cells, or denser k-meshes, moved the energies of ten substitutional solutes in nonmagnetic elemental metals by 0.005 eV (5%) on average, and at most by 0.02. Larger cells weren't tried in compounds. A search with three times the starts and no symmetry changed one of 13 cases drawn at random, none of them an interstitial, by over 0.01 eV. That was Ni in TiN, by 0.06, which can leave its site in several directions. A metal's expansion is an estimate, corrected by the finer mesh's stress and a guessed stiffness, and can differ by 0.05 Å from its relaxed structure's.", "segregation_energy_on_the_site_nearest_the_fault's_middle_eV": {"r2SCAN": 0.015, "PBEsol": 0.023, "RPBE": 0.017}, "agreement": "The methods agree on the sign. They span 0.008, or 44% of their mean size.", "lowest_site_near_the_fault": {"height_ang": -3.59, "segregation_energy_eV": {"r2SCAN": 0.0, "PBEsol": 0.002, "RPBE": 0.0}}, "sites": [{"height_ang": -1.22, "segregation_energy_eV": {"r2SCAN": 0.015, "PBEsol": 0.023, "RPBE": 0.017}, "r2SCAN": {"without_the_guest": {"neighbours_ang": "2 Ag at 2.839, 9 Ag at 2.904, 1 Ag at 3.479, 1 Ag at 3.527", "bader_charge_e": 0.0}, "neighbours_ang": "2 Ag at 2.830, 4 Ag at 2.895, 3 Ag at 2.899, 2 Ag at 2.903, 1 Ag at 3.460, 1 Ag at 3.505", "move_off_the_site_ang": 0.01, "bader_charge_e": 0.74, "moment_muB": 4.06, "segregation_on_the_coarser_mesh_eV": 0.011}}, {"height_ang": -3.59, "segregation_energy_eV": {"r2SCAN": 0.0, "PBEsol": 0.002, "RPBE": 0.0}, "r2SCAN": {"without_the_guest": {"neighbours_ang": "12 Ag at 2.903", "bader_charge_e": 0.0}, "neighbours_ang": "12 Ag at 2.896", "move_off_the_site_ang": 0.0, "bader_charge_e": 0.74, "moment_muB": 4.04, "segregation_on_the_coarser_mesh_eV": 0.0}}, {"height_ang": -5.96, "segregation_energy_eV": {"r2SCAN": 0.0, "PBEsol": 0.002, "RPBE": 0.0}, "r2SCAN": {"without_the_guest": {"neighbours_ang": "12 Ag at 2.903", "bader_charge_e": 0.0}, "neighbours_ang": "12 Ag at 2.896", "move_off_the_site_ang": 0.0, "bader_charge_e": 0.74, "moment_muB": 4.04, "segregation_on_the_coarser_mesh_eV": 0.002}}, {"height_ang": -8.33, "segregation_energy_eV": {"r2SCAN": 0.0}, "r2SCAN": {"without_the_guest": {"neighbours_ang": "12 Ag at 2.903", "bader_charge_e": 0.0}, "neighbours_ang": "12 Ag at 2.896", "move_off_the_site_ang": 0.0, "bader_charge_e": 0.74, "moment_muB": 4.04, "segregation_on_the_coarser_mesh_eV": 0.001}}, {"height_ang": -10.7, "role": "the reference", "stands_at_eV": 0.0, "r2SCAN": {"without_the_guest": {"neighbours_ang": "12 Ag at 2.903", "bader_charge_e": 0.0}, "neighbours_ang": "12 Ag at 2.896", "move_off_the_site_ang": 0.0, "bader_charge_e": 0.74, "moment_muB": 4.04}}], "change_in_the_fault's_energy_for_each_percent_of_those_sites_mJ_per_m2": {"about": "It's an estimate for dilute guests spread at random, with no segregation. One part sums the energies on the 6 atomic planes of Ag nearest the fault, and is uncertain by about 0.7, from the reference alone. The other is from the fault's own stress, as each per cent changes the lattice by −0.011%, taken as alike along all axes.", "r2SCAN": 0.6, "its_parts": {"from_the_sites": 0.7, "from_the_lattice": -0.1}}, "relaxation_volume_at_the_reference_from_the_cell's_pressure_r2SCAN_ang3": -0.6, "clean_fault_r2SCAN": {"energy_mJ_per_m2": 103, "expansion_along_the_normal_ang": 0.07, "volume_for_each_site_ang3": 17.36}, "perfect_crystal_r2SCAN": {"space_group": "Fm-3m (225)", "unstrained_cell_to_which_the_indices_refer": {"a_ang": 4.105, "b_ang": 4.105, "c_ang": 4.105, "alpha": 90.0, "beta": 90.0, "gamma": 90.0}, "bulk_modulus_at_fixed_shape_and_sites_GPa": 103}, "structures_r2SCAN": {"about": "The atoms are those nearest the guest, in Å from it, with z along the fault's normal.", "cell_ang": [[8.708, -5.028, 0.0], [0.0, 10.055, 0.0], [0.755, 0.436, 21.407]], "at_a_height_of_-1.22_ang": ["Cr 0.000 0.000 0.000", "Ag 0.754 -1.242 2.429", "Ag -0.699 1.274 2.429", "Ag 1.447 -2.505 -0.007", "Ag -1.446 2.506 -0.007", "Ag 1.446 2.510 -0.011", "Ag 2.897 -0.003 -0.011", "Ag -1.449 -2.510 -0.011", "Ag -2.898 0.000 -0.011", "Ag -1.448 -0.836 -2.372", "Ag 1.447 -0.836 -2.374", "Ag -0.001 1.671 -2.374", "Ag -2.140 -1.235 2.422", "Ag 2.195 1.267 2.421", "Ag 2.899 1.674 -2.379", "Ag 0.000 -3.349 -2.378", "Ag -2.900 1.674 -2.378", "Ag -0.695 -3.753 2.430", "Ag -3.598 1.274 2.430", "Ag 3.656 -1.242 2.430", "Ag 0.753 3.787 2.430", "Ag -0.697 -0.402 4.802", "Ag 2.207 -3.757 2.430", "Ag -2.150 3.790 2.430", "Ag 4.352 2.512 -0.009", "Ag -0.001 -5.027 -0.009", "Ag -4.354 2.513 -0.009", "Ag 2.904 -3.352 -2.380", "Ag -1.451 4.190 -2.380", "Ag -4.357 -0.840 -2.381"], "at_the_reference": ["Cr 0.000 0.000 0.000", "Ag 1.448 2.507 0.000", "Ag 2.895 0.000 0.000", "Ag -1.448 -2.507 0.000", "Ag 1.447 -2.507 0.000", "Ag -2.895 0.000 0.000", "Ag -1.447 2.507 0.000", "Ag 1.448 0.836 2.365", "Ag -1.448 -0.836 -2.365", "Ag 0.000 -1.672 2.365", "Ag 1.448 -0.836 -2.365", "Ag -1.448 0.836 2.365", "Ag 0.000 1.672 -2.365", "Ag 0.000 -3.349 -2.369", "Ag 2.901 -1.675 2.369", "Ag -2.901 1.675 -2.369", "Ag 0.000 3.349 2.369", "Ag 2.901 1.675 -2.369", "Ag -2.901 -1.675 2.369", "Ag 4.354 2.514 0.000", "Ag 1.451 -4.191 2.370", "Ag 2.904 -3.352 -2.370", "Ag 0.000 5.028 0.000", "Ag -2.904 3.352 2.370", "Ag -1.451 4.191 -2.370", "Ag -4.354 2.514 0.000", "Ag 1.451 0.838 -4.742", "Ag 2.904 3.352 2.370", "Ag -4.355 -0.839 -2.370", "Ag 4.355 0.839 2.370"]}, "run_times": ["r²SCAN relaxation of the perfect crystal, in the DFT code (1 atoms): 11 s on 8 vCPUs (AMD EPYC).", "r²SCAN single points of the perfect crystal, in the DFT code (9 atoms): 43 s on 8 vCPUs (AMD EPYC).", "r²SCAN relaxations and single points along a slip, in the DFT code, 2 runs (9 atoms): 97 to 761 s each on 16 vCPUs (AMD EPYC).", "a search of a guest's sites and forms on the learned potential PET-MAD (108 atoms): 44 s on 16 vCPUs (AMD EPYC).", "r²SCAN runs of the wide cell without a guest, in the DFT code, 2 runs (108 atoms): 140 to 490 s each on 16 vCPUs (AMD EPYC, AMD EPYC 9755).", "r²SCAN relaxation and single point of a guest at one site, in the DFT code, 5 runs (108 atoms): 1,135 to 2,585 s each on 16 vCPUs (AMD EPYC, Intel Xeon, Intel Xeon 6975P-C, Intel Xeon Platinum 8488C).", "PBEsol search for the perfect crystal's volume, in the DFT code (1 atoms): 5 s on 8 vCPUs (AMD EPYC).", "PBEsol single points on r²SCAN's structures, in the DFT code, 4 runs (108 atoms): 544 to 1,073 s each on 16 vCPUs (AMD EPYC, AMD EPYC 9755, Intel Xeon 6975P-C).", "RPBE search for the perfect crystal's volume, in the DFT code (1 atoms): 6 s on 8 vCPUs (AMD EPYC).", "RPBE single points on r²SCAN's structures, in the DFT code, 4 runs (108 atoms): 731 to 1,927 s each on 16 vCPUs (Intel Xeon 6975P-C, Intel Xeon Platinum 8488C)."]}